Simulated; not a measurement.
{"reaction": "Hf(CH3O)(MeCp)2(CH3) + Si(NH2)4 → Hf(NHSi(NH2)3)(MeCp)2(CH3) + CH3OH", "site": "Si(NH2)4 stands for an amino group. The surface is silicon nitride.", "what": "Exchange. It breaks Hf–O and H–N, and makes Hf–N and H–O.", "abbreviations": {"MeCp": "methylcyclopentadienyl, C6H7"}, "about": "In area-selective deposition, unwanted growth often starts at a few sites or flaws of the surface that should stay bare. This is one first reaction at such a site, of a precursor, a fragment of one, an inhibitor, a co-reactant or a by-product. The second reactant is a small molecule that stands for one site of a surface, and its other groups only cap the bonds that would go on into the solid. It's free in the gas, so it lacks the solid's stiffness, crowding and neighbouring sites, and a cap that bends round and binds can set a value or a trend. Each molecule is taken as a monomer, though some dimerise, as many of Al's do. The entropies and rates are those of two free molecules, so they don't give a chance of sticking to a surface. The reaction was listed by rule, so the same pair may react faster in another way, and its molecules may never have been made. A complex may be held by a cap, and needn't be the lowest. Formulas show which atoms were joined at the start, and no multiple bonds.", "method": {"program": "PySCF 2.15.1, in Gaussian basis sets with density fitting. Elements beyond Kr have scalar-relativistic core potentials, and lighter ones no relativity.", "search": "The learned potential OrbMol-v2 searched each molecule's shapes, conformers and spins. It sought the path from random guesses with the bonds half made, and by drawing the free molecules together, and followed each saddle down on both sides. Isomers of one complex are taken to interconvert freely.", "structures": "The lowest few forms of each molecule and the lowest path's saddles were relaxed in ωB97X-D3(BJ), in def2-TZVP with def2-SVP on C and H. So were that path's intermediates, and the reactants' complex and the deepest one where the potential binds them by over 34 kJ/mol, in one whole spin. That functional also gave the harmonic vibrations (by finite differences), the dipoles, the Mayer bond orders and the Hirshfeld charges, whose free atoms are spherical, spin-restricted Hartree–Fock ones.", "energies": "Single points on those structures in def2-TZVPD, with no counterpoise correction. ωB97M-V is the main method, and each molecule has the spin that is lowest in it. Open shells are unrestricted, and so is a singlet saddle, pair's complex or molecule with a partly filled d shell, where ωB97X-D3(BJ) finds that lower. Those states were tested for stability only in that functional, from which the others start. The d⁰ molecules of Cr, Ru and Os were tested too, unless a doubt says otherwise, but are taken as open shells only where all four functionals prefer that by 8 kJ/mol or more, since exact exchange favours it. Other singlet molecules are restricted and untested. r²SCAN has no exact exchange, and usually puts barriers too low. Spin–orbit coupling is left out, but for the levels of free O, OH and halogen atoms, which are from separate first-order PBE0 runs in our DFT code.", "thermal_terms": "Ideal gases at 1 bar, of rigid rotors with unscaled harmonic vibrations, each in one conformer. The entropy of modes under about 100 cm⁻¹ is damped by Grimme's formula. All the methods share these terms.", "rates": "Transition-state theory from the free reactants over each saddle, with Eckart's tunnelling. That is in series with their meeting, as hard spheres 5 Å across, and with the products' parting, by detailed balance with such a meeting (or for a single product, with its falling apart at kT/h). They're forward rates, in the limit of high pressure, with any complex in a steady state. An error of 10 kJ/mol changes one eightfold at 300 °C. The shared entropies' error can be tenfold too, and isn't in the spread."}, "known_errors": ["Against measurements on small molecules, ωB97M-V missed three of our five marks. Its reaction enthalpies are off by 7 kJ/mol on average (8%) in 27 cases with no transition metal, which passed, and by 20 (24%) in 14 with one, which missed. Its 16 rates of abstraction are off threefold on average, which passed. Its 12 other rates are off twentyfold, and their changes between like cases by 106%, which missed. The worst are its only two of transition metals: Ti(NMe2)4 with NH3 is ten million times too slow, for no known reason, and Fe(CO)4 with H2, which changes spin, 20,000 times too fast. Its 20 activation energies are off by 7 kJ/mol (42%), which missed. In that order CCSD(T), which lacks that Ti case, is off by 6%, 16%, elevenfold, eightfold and 21%. Four more cases have no calculated rate. Nearly all the rates are of silanes and germanes, and none is of Mo, W, Ru, Rh or Ir, nor of an exchange between centres, a silylation, an addition to an oxo or a transfer of O.", "In 47 random cases with a rate, most of them small, a separate search from other random starts gave one over ten times higher in 1 (2%), by 300,000 times, and over ten times lower in 2.", "DFT refines only the potential's lowest saddle for a stage, unless that fails. ", "No site's model was checked against a measurement on a surface. So a small difference between two sites may be chance."], "molecules": {"Hf(CH3O)(MeCp)2(CH3)": {"spin": "singlet", "reacting_bonds": ["Hf–O 1.95 Å, order 1.03"], "charges_e": ["Hf +0.56"], "dipole_D": 1.67, "symmetry_number": 1}, "Si(NH2)4": {"spin": "singlet", "reacting_bonds": ["H–N 1.01 Å, order 0.95"], "dipole_D": 0.01, "symmetry_number": 4}, "Hf(NHSi(NH2)3)(MeCp)2(CH3)": {"spin": "singlet", "reacting_bonds": ["Hf–N 2.07 Å, order 1.06"], "charges_e": ["Hf +0.55"], "dipole_D": 1.43, "symmetry_number": 1}, "CH3OH": {"spin": "singlet", "reacting_bonds": ["H–O 0.96 Å, order 0.98"], "dipole_D": 1.78, "symmetry_number": 1}}, "reaction_enthalpy_at_298_K_kJ_mol": {"ωB97M-V": 56.0, "PW6B95-D3(BJ)": 54.9, "PBE0-D3(BJ)": 52.2, "r²SCAN-D4": 61.7, "range": "9.5 kJ/mol, 17% of their mean size", "signs": "agree"}, "of_which_zero_point_kJ_mol": -0.1, "reaction_entropy_at_298_K_J_mol_K": -16.4, "ωB97M-V_reaction_free_energy_at_1_bar_kJ_mol": {"100 °C": 62.3, "200 °C": 64.4, "300 °C": 66.6, "400 °C": 68.8}, "paths": [{"whole_spin": "singlet", "tries": 200, "path": "The lowest found. A lower one may exist.", "stages": [{"saddle_between": "the reactants' complex and the products' complex, by descents on the potential, whose saddle is like this one", "imaginary_mode_cm-1": "535i", "enthalpy_over_the_free_reactants_at_298_K_kJ_mol": {"ωB97M-V": 56.7, "PW6B95-D3(BJ)": 56.8, "PBE0-D3(BJ)": 52.9, "r²SCAN-D4": 56.4, "range": "3.9 kJ/mol, 7% of their mean size", "signs": "agree"}, "of_which_zero_point_kJ_mol": 0.0, "entropy_at_298_K_J_mol_K": -209.0, "parting": ["Hf–O 2.41 Å, order 0.42", "H–N 1.37 Å, order 0.28"], "forming": ["Hf–N 2.26 Å, order 0.74", "H–O 1.12 Å, order 0.55"], "charge_on_the_first_reactants_atoms_e": 0.05, "structure_Å": "Hf 0.00 0.00 0.00; C 0.94 -1.44 1.52; H 1.50 -0.93 2.33; H 1.63 -2.17 1.06; H 0.15 -2.05 2.01; C 2.59 -1.95 -1.64; H 1.93 -2.39 -2.40; H 2.58 -2.59 -0.75; H 3.62 -1.96 -2.04; C 2.17 -0.54 -1.31; C 1.38 0.30 -2.13; H 0.95 0.00 -3.08; C 1.23 1.56 -1.49; H 0.69 2.41 -1.88; C 1.98 1.51 -0.28; H 2.10 2.32 0.44; C 2.54 0.22 -0.16; H 3.15 -0.14 0.66; C -2.85 2.17 -0.63; H -2.28 2.66 -1.44; H -3.53 2.92 -0.20; H -3.46 1.38 -1.08; C -1.95 1.62 0.43; C -2.17 0.44 1.20; H -2.99 -0.26 1.03; C -1.17 0.37 2.19; H -1.07 -0.41 2.94; C -0.29 1.46 2.01; H 0.61 1.66 2.60; C -0.78 2.23 0.93; H -0.34 3.15 0.55; C -1.59 0.42 -3.20; H -1.16 -0.29 -3.93; H -1.05 1.38 -3.32; H -2.65 0.60 -3.49; O -1.51 -0.05 -1.88; N -1.72 -4.56 -0.82; H -1.48 -4.65 -1.79; H -2.28 -5.34 -0.51; Si -2.03 -3.00 -0.15; N -0.76 -1.99 -0.75; H -1.24 -1.12 -1.69; H 0.05 -2.56 -0.94; N -3.48 -2.15 -0.53; H -3.49 -1.51 -1.31; H -4.38 -2.56 -0.36; N -2.22 -3.35 1.53; H -2.58 -2.64 2.14; H -1.53 -3.92 1.99"}], "lowest_complexes_found": [{"what": "the products' complex", "enthalpy_over_the_free_reactants_at_298_K_kJ_mol": {"ωB97M-V": 20.6, "PW6B95-D3(BJ)": 21.2, "PBE0-D3(BJ)": 16.5, "r²SCAN-D4": 26.4, "range": "9.9 kJ/mol, 47% of their mean size", "signs": "agree"}, "entropy_at_298_K_J_mol_K": -179.5, "parting": ["Hf–O 4.04 Å, order 0.04", "H–N 2.06 Å, order 0.08"], "forming": ["Hf–N 2.09 Å, order 0.90", "H–O 0.98 Å, order 0.87"], "charge_on_the_first_reactants_atoms_e": 0.1}]}], "rates": {"°C": [100, 200, 300, 400], "log10_rate_constant_cm3_per_molecule_and_s": {"ωB97M-V": [-25.2, -23.4, -22.2, -21.4], "PW6B95-D3(BJ)": [-25.3, -23.4, -22.2, -21.4], "PBE0-D3(BJ)": [-24.7, -23.0, -21.9, -21.1], "r²SCAN-D4": [-25.3, -23.5, -22.2, -21.4], "range": [0.6, 0.5, 0.3, 0.3]}, "ωB97M-V_log10_chance_per_collision": [-15.6, -13.9, -12.7, -11.9], "ωB97M-V_limited_at_300_°C_by": "a saddle", "ωB97M-V_tunnelling_factor_at_the_highest_saddle": [1.2, 1.1, 1.1, 1.1]}, "run_times": ["search over shapes, conformers and spins, with the learned potential OrbMol-v2, 2 runs (36 to 43 atoms): 297 to 683 s each on 16 vCPUs (AMD EPYC).", "ωB97X-D3(BJ) relaxations and vibrations, and single points in four functionals, in PySCF (36 atoms): 8,254 s on 16 vCPUs (AMD EPYC).", "search over shapes, conformers and spins, with the learned potential OrbMol-v2, 2 runs (6 to 13 atoms): 12 to 44 s each on 4 vCPUs (AMD EPYC).", "ωB97X-D3(BJ) relaxations and vibrations, and single points in four functionals, in PySCF (13 atoms): 249 s on 8 vCPUs (AMD EPYC).", "ωB97X-D3(BJ) relaxations and vibrations, and single points in four functionals, in PySCF (43 atoms): 11,080 s on 32 vCPUs (AMD EPYC).", "ωB97X-D3(BJ) relaxations and vibrations, and single points in four functionals, in PySCF (6 atoms): 31 s on 4 vCPUs (AMD EPYC).", "search for a reaction's path, with the learned potential OrbMol-v2 (49 atoms): 3,924 s on 16 vCPUs (AMD EPYC).", "ωB97X-D3(BJ) saddle search and vibrations, and single points in four functionals, in PySCF (49 atoms): 20,065 s on 32 vCPUs (AMD EPYC).", "ωB97X-D3(BJ) relaxation of a complex, its vibrations, and single points in four functionals, in PySCF (49 atoms): 24,433 s on 32 vCPUs (AMD EPYC).", "search for a reaction's path, with the learned potential OrbMol-v2 (49 atoms): 2,976 s on 32 vCPUs (AMD EPYC)."]}